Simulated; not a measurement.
{"formula": "La11Mg9Pd4", "space_group": "Cmmm", "property": "Bader charges", "method": {"name": "r²SCAN, with Bader's analysis of the density", "program": "our DFT code", "known_error": "In our tests on over 100 crystals, our DFT code's and VASP's mean charges of an element differed by 0.01 e in the median, and by about 0.3 e at most, in perchlorates, where our DFT code's match a calculation with all the electrons."}, "notes": ["Sites are numbered by element in the order of the structure's list, and are given only where an element's atoms differ by 0.05 e or more.", "A Bader charge is not an oxidation state: in a salt it's usually smaller, and in an alloy it also counts how the atoms share the space.", "Our own script averages the atoms' charges, and gives any maximum of the density on a bond between two like atoms of a non-metal or metalloid to those atoms.", "Electrons between the atoms, as in an electride, count as an atom's unless the density has a maximum there."], "caution": "The crystal's structure or ground state is in some doubt; see the notes after the results.", "structure": {"cell": {"a": 15.319, "b": 23.02, "c": 3.928}, "sites": [["La", "2a", 0, 0, 0], ["La", "4g", 0.3089, 0, 0], ["La", "4i", 0, 0.1582, 0], ["La", "4i", 0, 0.3724, 0], ["La", "8p", 0.2549, 0.3291, 0], ["Mg", "2c", 0.5, 0, 0.5], ["Mg", "8q", 0.1037, 0.2619, 0.5], ["Mg", "8q", 0.1467, 0.0709, 0.5], ["Pd", "8q", 0.1507, 0.3995, 0.5]], "relaxed_in": "r²SCAN", "starting_structure": "a guess, made by putting other elements into a known structure and scaling its cell"}, "values": {"mean_charges_e": {"La": 0.9, "Mg": -0.17, "Pd": -2.11}, "charges_of_unlike_sites_e": {"La1": 0.51, "La2": 1.23, "La3": 0.62, "La4": 1.24, "La5": 0.81, "Mg1": 0.51, "Mg2": -0.28, "Mg3": -0.23}, "mean_basin_volumes_Å3": {"La": 29.4, "Mg": 25.7, "Pd": 34.4}}, "ground_state": {"method": "r²SCAN", "program": "our DFT code", "energy_above_hull_meV_per_atom": 1, "magnetic_order": "antiferromagnetic", "kind_of_order_is_decided_in_this_method": false}, "notes_on_the_results": {"notes": ["The remaining notes are on the crystal's structure and ground state.", "The magnetic order is undecided, since the lowest states are too close to rank with confidence. DFT often gives a metal weak moments that the real one lacks, so this one's may not be real."]}, "run_times": {"this_property": ["Our DFT code, r²SCAN single point with Bader charges (48 atoms, 84 k-points, spin-polarised): 12 min on 16 vCPUs (Intel Xeon)."]}}